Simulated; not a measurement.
{"material": "Pnma PtSi(101) on Pnma LaGaO₃(001)", "family": "metals on semiconductors and insulators", "design": {"substrate": "LaGaO3", "film": "PtSi", "fit": 1}, "method": "One abrupt interface between two stoichiometric slabs in vacuum, at 0 K, with the film strained to the substrate. Indices are on the axes of each space group's standard setting. Each crystal was relaxed beforehand in r²SCAN+rVV10 in VASP. The learned potential PET-MAD ranked its faces and endings, and with D3 chose the arrangement, and but for magnetic metals and some other magnets set the film's thinning and inner displacements and each slab's far face, which DFT holds as they are. r²SCAN+rVV10 in our DFT code (PAW, 480 eV, dipole correction) relaxed up to 6 Å on each side of the interface, and the same atoms of each slab alone, for up to three pairs of endings. The values are those of the pair with the highest work of separation less the cost of its two cuts, which is the potential's less what the bare slabs gain in DFT. Band edges are those of the unstrained bulk crystals in HSE06, plus any spin–orbit shift from r²SCAN in VASP, lined up by the atoms' potentials in each slab's middle, and followed to the interface along any field there.", "check_against_measurements": {"summary": "The barriers were compared with published measurements on 249 pairs, whatever face was measured and with a pair's two barriers related by its measured gap, and were 0.45 eV off for electrons and 0.53 for holes (root mean square), with the largest misses on wide gaps. Their differences between two substrates under one metal beat predicting none, though for electrons only narrowly without the gaps of over 5 eV, but those between two metals on one substrate didn't: they were 0.44 eV off against 0.38, though 70% of those measured at 0.2 eV or more had the right sign. The works were compared with those of 62 pairs, mostly from liquid drops on ceramics or glass and then raised by 28% (the median by which the solid metals' calculated surface energies exceed their liquids' measured surface tensions), and were 0.76 J/m² too high on average, most of all on nitrides, SiC and diamond, and their differences were worse than predicting none (1.04 against 0.54 J/m²). The dipole is unchecked. Where two metals' barriers were calculated to differ by 0.65 eV or more, the measured difference was typically a third of that, so a ranking of metals is the calculation's, and may not hold in real contacts. The 25 electron barriers that were calculated at 0.6 eV or less, with 1.5 eV or more for holes, were 0.5 eV too low on average. About a fifth of the library was added after this comparison: most of its magnets, ordered alloys and semimetals, every crystal of over 24 atoms, and those with Pr, Nd or a noble gas. Eleven electron barriers with those metals, seven of them Cr's, were then 0.77 eV off, or 0.43 without Cr on BN, which was 2.2 eV too low. Three more were stopped unfinished.", "properties": {"electron barrier": {"bar": "missed, with an error in a change of substrate of 0.63 eV, against a bar of 0.40 and 1.31 for predicting no change", "least_change_taken_as_resolved": "0.65 eV"}, "hole barrier": {"bar": "missed, with an error in a change of substrate of 0.80 eV, against a bar of 0.40 and 1.71 for predicting no change", "least_change_taken_as_resolved": "0.8 eV"}}, "failed": {"a barrier's change between two metals on one substrate": "an error of 0.44 eV, against a bar of 0.40 and 0.38 for predicting no change", "work of separation": "an error in a change of 1.04 J/m², against a bar of 0.45 and 0.54 for predicting no change"}}, "known_limit": "Against measurements of liquid metals on crystals with a gap, this method's works of separation did worse than predicting no change. They are those of ideal, clean faces, and can be many times the measured ones, above all on diamond, SiC and nitrides.", "warnings": ["Nothing tests how far the two crystals would react in time, or whether this interface could be grown. Other faces, endings or oxygen contents can give very different values."], "caution": "Some of these results are doubtful; see the notes after them.", "substrate": {"formula": "LaGaO3", "space_group": "Pnma", "lattice_lengths_A": [5.491, 7.771, 5.51], "face": "(001)", "cells_in_the_ending": 1, "outer_planes_before_relaxing": "O₂, O at 0.9 Å, La₂Ga₂ at 1.2 Å, O at 1.6 Å (the cut goes through a plane of O₄, and leaves it partly filled, with O₂)", "on_the_relaxed_bare_face": "each element's outermost atom lies at a depth of 0.0 Å for O, 0.9 Å for La and 1.0 Å for Ga", "hse06_gap_eV": 5.5, "r2scan_rvv10_gap_without_spin_orbit_coupling_eV": 4.46, "spin_orbit_coupling_included": true, "bare_ionisation_energy_eV": 7.47, "bare_electron_affinity_eV": 1.97}, "film": {"formula": "PtSi", "space_group": "Pnma", "lattice_lengths_A": [5.611, 3.606, 5.932], "face": "(101)", "cells_in_the_ending": 1, "outer_planes_before_relaxing": "Pt₂Si, Si at 0.9 Å, Si at 1.7 Å, Pt₂Si at 2.5 Å", "on_the_relaxed_bare_face": "each element's outermost atom lies at a depth of 0.0 Å for Si and 0.6 Å for Pt", "note": "The lattice lengths are the unstrained crystal's, and the bare levels the strained film's.", "bare_work_function_eV": 5.04}, "fit": "3 cells of PtSi(101) on 2 of LaGaO₃(001), with [10-1] along [010], in 85.3 Å² and 212 atoms; the film is strained by +1.5% and −4.8% in the plane and +1.1% along its normal", "values": {"electron_barrier_eV": 2.42, "hole_barrier_eV": 3.09, "work_of_separation_J_per_m2": 1.37, "shortest_distance_across_A": 1.7, "interface_dipole_eV": 0.65}, "standard_errors": {}, "definitions": {"electron_barrier_eV": "The substrate's conduction edge less the Fermi level.", "hole_barrier_eV": "The Fermi level less the substrate's valence edge.", "work_of_separation_J_per_m2": "The energy to part the interface into two relaxed slabs, with the film still strained.", "shortest_distance_across_A": "The shortest distance between an atom of the substrate and one of the film.", "interface_dipole_eV": "How far joining raises the film's levels against the substrate's, from where a common vacuum level puts them."}, "search": ["the learned potential PET-MAD, with D3's dispersion, relaxed 30 placings of 2 pairs of endings, and has a work of separation of 1.45 J/m² for this one", "LaGaO₃ ends, before relaxing and in one cell of its face, in O₂, O at 0.9 Å, La₂Ga₂ at 1.2 Å, O at 1.6 Å (the cut goes through a plane of O₄, and leaves it partly filled, with O₂)", "PtSi ends, before relaxing and in one cell of its face, in Pt₂Si, Si at 0.9 Å, Si at 1.7 Å, Pt₂Si at 2.5 Å"], "other_endings": ["in the same DFT with LaGaO₃ ending in O₂, O at 1.1 Å, La₂Ga₂ at 1.5 Å, O at 1.9 Å (the cut goes through a plane of O₄, and leaves it partly filled, with O₂), which ranks 0.10 J/m² behind: electron barrier 2.11 eV, hole barrier 3.39 eV, dipole +0.80 eV and work of separation 1.27 J/m², with a bare ionisation energy of 7.63 eV for LaGaO₃ and Si–O nearest across (its joined cell's furthest atom, of Si, moved 0.96 Å)"], "bonding": "shortest distance across 1.70 Å (Si–O, the film's atom first); contacts within 1.17 times their covalent radii and 0.7 Å of both atoms' shortest: Si–O 1.2 per nm² at 1.70 Å, Pt–O 4.7 per nm² at 2.11–2.26 Å, Pt–Ga 2.3 per nm² at 2.66–2.74 Å, Si–La 3.5 per nm² at 3.19–3.59 Å", "structure": {"cell_A": [[0.0, 7.771, 0.0], [-10.982, 0.0, 0.0], [0.0, 0.0, 44.8]], "symbols": "O O O La Ga Ga La O O O O O O La Ga Ga La O O O O O O La Ga Ga La O O O O O O La Ga Ga La O O O O O O La Ga Ga La O O O O O O La Ga Ga La O O O O O O La Ga Ga La O O O O O O La Ga Ga La O O O O O O La Ga Ga La O O O O O O La Ga Ga La O O O O O O La Ga Ga La O O O O O O La Ga Ga La O O O O O O La Ga Ga La O O O O O O La Ga Ga La O O O Pt Pt Si Si Si Si Pt Pt Pt Pt Si Si Si Si Pt Pt Pt Pt Si Si Si Si Pt Pt Pt Pt Si Si Si Si Pt Pt Pt Pt Si Si Si Si Pt Pt Pt Pt Si Si Si Si Pt Pt Pt Pt Si Si Si Si Pt Pt Pt Pt Si Si Si Si Pt Pt Pt Pt Si Si Si Si Pt Pt", "substrate_atoms": 140, "positions_from_the_learned_potential_A": [[-0.95, 3.84, 6.89], [-0.94, 0.04, 6.89], [-3.0, 5.83, 7.5], [-5.44, 1.95, 7.81], [-2.55, 7.71, 7.89], [-2.55, 3.96, 7.89], [-0.01, 5.83, 7.81], [-2.86, 1.94, 7.95], [-4.21, 4.03, 9.04], [-4.21, 7.63, 9.05], [-1.54, 4.17, 9.49], [-1.54, 7.48, 9.49], [-0.12, 1.94, 10.22], [-2.89, 5.83, 10.59], [-5.48, 0.01, 10.6], [-5.48, 3.87, 10.61], [-2.67, 1.94, 10.57], [-5.37, 5.83, 10.95], [-3.98, 3.58, 11.84], [-3.98, 0.3, 11.85], [-1.23, 3.6, 12.13], [-1.23, 0.29, 12.13], [-2.7, 5.83, 12.98], [-5.37, 1.94, 13.34], [-2.75, 0.0, 13.36], [-2.75, 3.89, 13.36], [-0.12, 5.83, 13.39], [-2.8, 1.94, 13.75], [-4.26, 4.17, 14.6], [-4.26, 7.48, 14.6], [-1.52, 4.17, 14.89], [-1.52, 7.48, 14.89], [-0.05, 1.94, 15.74], [-2.87, 5.83, 16.09], [-5.49, 0.0, 16.12], [-5.49, 3.89, 16.12], [-2.62, 1.94, 16.15], [-5.44, 5.83, 16.5], [-3.97, 3.6, 17.35], [-3.97, 0.29, 17.35], [-1.23, 3.6, 17.64], [-1.23, 0.29, 17.64], [-2.7, 5.83, 18.49], [-5.37, 1.94, 18.85], [-2.75, 0.0, 18.88], [-2.75, 3.89, 18.88], [-0.12, 5.83, 18.9], [-2.8, 1.94, 19.26], [-4.28, 4.15, 20.08], [-4.23, 7.52, 20.14], [-1.51, 4.16, 20.37], [-1.51, 7.51, 20.39], [-0.05, 1.94, 21.34], [-2.84, 5.84, 21.57], [-5.48, 7.75, 21.67], [-5.48, 3.9, 21.62], [-2.6, 1.86, 21.64], [-5.33, 5.83, 22.01], [-3.95, 3.5, 22.73], [-3.92, 0.34, 22.93], [-1.26, 3.69, 23.11], [-1.25, 0.23, 23.21], [-2.66, 5.81, 24.02], [-5.53, 1.97, 24.37], [-2.83, 7.65, 24.57], [-2.86, 3.93, 24.19], [-0.16, 5.9, 24.37], [-2.41, 2.16, 24.88], [-4.35, 4.03, 25.3], [-4.64, 7.71, 25.34], [-6.44, 3.84, 6.89], [-6.43, 0.04, 6.89], [-8.49, 5.83, 7.5], [-10.93, 1.95, 7.81], [-8.04, 7.71, 7.89], [-8.04, 3.96, 7.89], [-5.51, 5.83, 7.81], [-8.35, 1.94, 7.95], [-9.7, 4.03, 9.04], [-9.7, 7.63, 9.05], [-7.03, 4.17, 9.49], [-7.03, 7.48, 9.49], [-5.61, 1.94, 10.22], [-8.38, 5.83, 10.59], [-10.97, 0.01, 10.6], [-10.97, 3.87, 10.61], [-8.16, 1.94, 10.57], [-10.86, 5.83, 10.95], [-9.47, 3.58, 11.84], [-9.47, 0.3, 11.85], [-6.72, 3.6, 12.13], [-6.72, 0.29, 12.13], [-8.19, 5.83, 12.98], [-10.86, 1.94, 13.34], [-8.24, 0.0, 13.36], [-8.24, 3.89, 13.36], [-5.61, 5.83, 13.39], [-8.29, 1.94, 13.75], [-9.76, 4.17, 14.6], [-9.76, 7.48, 14.6], [-7.01, 4.17, 14.89], [-7.01, 7.48, 14.89], [-5.54, 1.94, 15.74], [-8.36, 5.83, 16.09], [0.0, 0.0, 16.12], [0.0, 3.89, 16.12], [-8.11, 1.94, 16.15], [-10.93, 5.83, 16.5], [-9.46, 3.6, 17.35], [-9.46, 0.29, 17.35], [-6.72, 3.6, 17.64], [-6.72, 0.29, 17.64], [-8.19, 5.83, 18.49], [-10.86, 1.94, 18.85], [-8.24, 0.0, 18.88], [-8.24, 3.89, 18.88], [-5.61, 5.83, 18.9], [-8.29, 1.94, 19.26], [-9.75, 4.15, 20.09], [-9.78, 7.5, 20.05], [-7.0, 4.17, 20.4], [-6.99, 7.45, 20.4], [-5.63, 1.93, 21.32], [-8.35, 5.79, 21.65], [-10.98, 7.75, 21.59], [-10.98, 3.92, 21.61], [-8.11, 2.01, 21.69], [-10.96, 5.84, 21.94], [-9.42, 3.71, 22.79], [-9.42, 0.19, 22.7], [-6.7, 3.77, 23.21], [-6.71, 0.13, 23.23], [-8.19, 5.85, 24.18], [-10.83, 1.97, 24.2], [-8.36, 0.01, 24.27], [-8.33, 3.89, 24.65], [-5.72, 5.79, 24.46], [-8.19, 1.92, 24.43], [-10.21, 4.03, 25.25], [-9.94, 7.7, 25.32], [-1.89, 0.75, 37.77], [-0.06, 4.63, 37.71], [-0.06, 2.26, 37.91], [-0.06, 6.92, 37.06], [-1.89, 4.82, 36.26], [-1.87, 1.65, 35.61], [-1.9, 7.07, 35.27], [-0.04, 3.13, 35.28], [-1.88, 4.73, 33.75], [-0.07, 0.86, 33.7], [-0.05, 6.28, 33.57], [-0.06, 3.14, 32.85], [-1.89, 1.1, 32.12], [-1.88, 5.74, 31.4], [-1.89, 3.39, 31.22], [-0.03, 7.25, 31.23], [-1.9, 0.99, 29.74], [-0.04, 4.98, 29.6], [-0.2, 2.6, 29.32], [-0.13, 7.27, 28.71], [-1.86, 5.24, 27.81], [-2.1, 2.07, 26.55], [-1.89, 7.56, 27.09], [-0.18, 3.47, 27.15], [-5.55, 0.75, 37.77], [-3.72, 4.63, 37.71], [-3.72, 2.26, 37.91], [-3.72, 6.92, 37.06], [-5.55, 4.82, 36.26], [-5.54, 1.65, 35.61], [-5.56, 7.07, 35.27], [-3.7, 3.13, 35.28], [-5.54, 4.73, 33.75], [-3.73, 0.86, 33.7], [-3.71, 6.28, 33.57], [-3.72, 3.14, 32.85], [-5.55, 1.1, 32.12], [-5.56, 5.73, 31.42], [-5.53, 3.39, 31.24], [-3.75, 7.25, 31.26], [-5.53, 1.09, 29.71], [-3.72, 5.08, 29.62], [-3.63, 2.63, 29.44], [-3.67, 7.32, 28.66], [-5.63, 5.26, 27.93], [-5.64, 2.15, 27.51], [-5.61, 7.55, 27.22], [-3.76, 3.57, 27.33], [-9.21, 0.75, 37.77], [-7.38, 4.63, 37.71], [-7.38, 2.26, 37.91], [-7.38, 6.92, 37.06], [-9.21, 4.82, 36.26], [-9.2, 1.65, 35.61], [-9.22, 7.07, 35.27], [-7.36, 3.13, 35.28], [-9.2, 4.73, 33.75], [-7.39, 0.86, 33.7], [-7.37, 6.28, 33.57], [-7.38, 3.14, 32.85], [-9.21, 1.1, 32.12], [-9.2, 5.72, 31.42], [-9.22, 3.38, 31.25], [-7.38, 7.29, 31.22], [-9.24, 1.12, 29.69], [-7.37, 4.98, 29.71], [-7.39, 2.64, 29.43], [-7.39, 7.24, 28.74], [-9.16, 5.22, 27.92], [-9.18, 2.15, 27.42], [-9.21, 7.54, 27.28], [-7.4, 3.71, 27.13]], "relaxed_positions_A": [[-0.95, 3.84, 6.89], [-0.94, 0.04, 6.89], [-3.0, 5.83, 7.5], [-5.44, 1.95, 7.81], [-2.55, 7.71, 7.89], [-2.55, 3.96, 7.89], [-0.01, 5.83, 7.81], [-2.86, 1.94, 7.95], [-4.21, 4.03, 9.04], [-4.21, 7.63, 9.05], [-1.54, 4.17, 9.49], [-1.54, 7.48, 9.49], [-0.12, 1.94, 10.22], [-2.89, 5.83, 10.59], [-5.48, 0.01, 10.6], [-5.48, 3.87, 10.61], [-2.67, 1.94, 10.57], [-5.37, 5.83, 10.95], [-3.98, 3.58, 11.84], [-3.98, 0.3, 11.85], [-1.23, 3.6, 12.13], [-1.23, 0.29, 12.13], [-2.7, 5.83, 12.98], [-5.37, 1.94, 13.34], [-2.75, 0.0, 13.36], [-2.75, 3.89, 13.36], [-0.12, 5.83, 13.39], [-2.8, 1.94, 13.75], [-4.26, 4.17, 14.6], [-4.26, 7.48, 14.6], [-1.52, 4.17, 14.89], [-1.52, 7.48, 14.89], [-0.05, 1.94, 15.74], [-2.87, 5.83, 16.09], [-5.49, 0.0, 16.12], [-5.49, 3.89, 16.12], [-2.62, 1.94, 16.15], [-5.44, 5.83, 16.5], [-3.97, 3.6, 17.35], [-3.97, 0.29, 17.35], [-1.23, 3.6, 17.64], [-1.23, 0.29, 17.64], [-2.7, 5.83, 18.49], [-5.37, 1.94, 18.85], [-2.75, 0.0, 18.88], [-2.75, 3.89, 18.88], [-0.12, 5.83, 18.9], [-2.8, 1.94, 19.26], [-4.29, 4.16, 20.07], [-4.24, 7.52, 20.13], [-1.52, 4.16, 20.38], [-1.52, 7.51, 20.39], [-0.06, 1.94, 21.32], [-2.84, 5.84, 21.58], [-5.48, 7.76, 21.66], [-5.49, 3.9, 21.62], [-2.61, 1.87, 21.63], [-5.34, 5.83, 22.01], [-3.94, 3.52, 22.72], [-3.93, 0.33, 22.92], [-1.26, 3.69, 23.14], [-1.25, 0.23, 23.22], [-2.66, 5.81, 24.03], [-5.47, 1.97, 24.35], [-2.81, 7.66, 24.58], [-2.86, 3.94, 24.19], [-0.11, 5.89, 24.39], [-2.49, 2.13, 24.86], [-4.37, 4.05, 25.3], [-4.62, 7.71, 25.37], [-6.44, 3.84, 6.89], [-6.43, 0.04, 6.89], [-8.49, 5.83, 7.5], [-10.93, 1.95, 7.81], [-8.04, 7.71, 7.89], [-8.04, 3.96, 7.89], [-5.51, 5.83, 7.81], [-8.35, 1.94, 7.95], [-9.7, 4.03, 9.04], [-9.7, 7.63, 9.05], [-7.03, 4.17, 9.49], [-7.03, 7.48, 9.49], [-5.61, 1.94, 10.22], [-8.38, 5.83, 10.59], [-10.97, 0.01, 10.6], [-10.97, 3.87, 10.61], [-8.16, 1.94, 10.57], [-10.86, 5.83, 10.95], [-9.47, 3.58, 11.84], [-9.47, 0.3, 11.85], [-6.72, 3.6, 12.13], [-6.72, 0.29, 12.13], [-8.19, 5.83, 12.98], [-10.86, 1.94, 13.34], [-8.24, 0.0, 13.36], [-8.24, 3.89, 13.36], [-5.61, 5.83, 13.39], [-8.29, 1.94, 13.75], [-9.76, 4.17, 14.6], [-9.76, 7.48, 14.6], [-7.01, 4.17, 14.89], [-7.01, 7.48, 14.89], [-5.54, 1.94, 15.74], [-8.36, 5.83, 16.09], [0.0, 0.0, 16.12], [0.0, 3.89, 16.12], [-8.11, 1.94, 16.15], [-10.93, 5.83, 16.5], [-9.46, 3.6, 17.35], [-9.46, 0.29, 17.35], [-6.72, 3.6, 17.64], [-6.72, 0.29, 17.64], [-8.19, 5.83, 18.49], [-10.86, 1.94, 18.85], [-8.24, 0.0, 18.88], [-8.24, 3.89, 18.88], [-5.61, 5.83, 18.9], [-8.29, 1.94, 19.26], [-9.76, 4.15, 20.08], [-9.79, 7.5, 20.05], [-7.01, 4.17, 20.41], [-7.0, 7.45, 20.41], [-5.61, 1.93, 21.31], [-8.35, 5.79, 21.66], [-10.98, 7.75, 21.59], [-10.98, 3.91, 21.61], [-8.11, 2.01, 21.69], [-10.96, 5.84, 21.96], [-9.43, 3.7, 22.78], [-9.43, 0.2, 22.7], [-6.7, 3.75, 23.21], [-6.71, 0.15, 23.23], [-8.18, 5.85, 24.16], [-10.8, 1.98, 24.21], [-8.34, 0.02, 24.26], [-8.3, 3.89, 24.7], [-5.67, 5.81, 24.44], [-8.21, 1.92, 24.45], [-10.19, 4.02, 25.28], [-9.9, 7.68, 25.34], [-1.9, 0.73, 37.84], [-0.07, 4.61, 37.78], [-0.06, 2.24, 37.99], [-0.07, 6.9, 37.13], [-1.9, 4.8, 36.33], [-1.88, 1.63, 35.69], [-1.91, 7.05, 35.34], [-0.05, 3.11, 35.35], [-1.89, 4.71, 33.82], [-0.08, 0.84, 33.77], [-0.06, 6.25, 33.64], [-0.07, 3.12, 32.93], [-1.9, 1.07, 32.19], [-1.89, 5.7, 31.44], [-1.9, 3.37, 31.29], [-0.05, 7.22, 31.29], [-1.92, 1.0, 29.81], [-0.01, 4.92, 29.65], [-0.23, 2.57, 29.32], [-0.17, 7.21, 28.77], [-1.86, 5.24, 27.85], [-2.18, 2.03, 26.53], [-1.89, 7.56, 27.16], [-0.32, 3.45, 27.16], [-5.56, 0.73, 37.84], [-3.73, 4.61, 37.78], [-3.73, 2.24, 37.99], [-3.73, 6.9, 37.13], [-5.56, 4.8, 36.33], [-5.54, 1.63, 35.69], [-5.57, 7.05, 35.34], [-3.71, 3.11, 35.35], [-5.55, 4.71, 33.82], [-3.74, 0.84, 33.77], [-3.72, 6.25, 33.64], [-3.73, 3.12, 32.93], [-5.56, 1.07, 32.19], [-5.57, 5.72, 31.47], [-5.54, 3.38, 31.32], [-3.76, 7.24, 31.32], [-5.54, 1.13, 29.77], [-3.74, 5.06, 29.67], [-3.64, 2.63, 29.46], [-3.68, 7.31, 28.72], [-5.66, 5.27, 27.91], [-5.68, 2.18, 27.52], [-5.6, 7.59, 27.29], [-3.77, 3.58, 27.36], [-9.22, 0.73, 37.84], [-7.39, 4.61, 37.78], [-7.39, 2.24, 37.99], [-7.39, 6.9, 37.13], [-9.22, 4.8, 36.33], [-9.2, 1.63, 35.69], [-9.23, 7.05, 35.34], [-7.37, 3.11, 35.35], [-9.21, 4.71, 33.82], [-7.4, 0.84, 33.77], [-7.38, 6.25, 33.64], [-7.39, 3.12, 32.93], [-9.22, 1.07, 32.19], [-9.22, 5.7, 31.47], [-9.2, 3.36, 31.33], [-7.4, 7.28, 31.29], [-9.24, 1.15, 29.74], [-7.38, 5.0, 29.77], [-7.4, 2.66, 29.48], [-7.42, 7.26, 28.77], [-9.18, 5.26, 27.95], [-9.25, 2.19, 27.43], [-9.28, 7.59, 27.35], [-7.45, 3.75, 27.21]], "largest_force_eV_per_A": 0.028}, "notes_on_the_results": {"warnings": ["LaGaO₃'s bare levels, and so the dipole, are those of its partly filled plane, and may be far from a real surface's. So may the line-up, where the crystals hardly bond."]}, "run_times": ["structure search with the learned potential PET-MAD and D3 (212 atoms): 677 s on 16 vCPUs (AMD EPYC).", "r²SCAN+rVV10 potentials and edges of a bulk crystal in our DFT code (20 atoms): 6 s on 16 vCPUs (AMD EPYC).", "HSE06 band edges of a bulk crystal in our DFT code (20 atoms): 12 s on 60 vCPUs (AMD EPYC).", "r²SCAN+rVV10 relaxation of a slab in our DFT code, 5 runs (72 to 212 atoms): 116 to 1,098 s each on 16 vCPUs (AMD EPYC, Intel Xeon).", "r²SCAN+rVV10 single point of a slab in our DFT code, 2 runs (212 atoms): 309 to 362 s each on 60 vCPUs (AMD EPYC).", "r²SCAN+rVV10 single point of a slab in our DFT code, 3 runs (72 to 140 atoms): 196 to 265 s each on 16 vCPUs (Intel Xeon)."]}